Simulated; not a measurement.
{"material": "R-3m PdCoO₂(0001) on Cmcm MgTi₂O₅(001)", "family": "metals on semiconductors and insulators", "design": {"substrate": "MgTi2O5", "film": "PdCoO2", "fit": 1}, "method": "One abrupt interface between two stoichiometric slabs in vacuum, at 0 K, with the film strained to the substrate. Indices are on the axes of each space group's standard setting. Each crystal was relaxed beforehand in r²SCAN+rVV10 in VASP. The learned potential PET-MAD ranked its faces and endings, and with D3 chose the arrangement, and but for magnetic metals and some other magnets set the film's thinning and inner displacements and each slab's far face, which DFT holds as they are. r²SCAN+rVV10 in our DFT code (PAW, 480 eV, dipole correction) relaxed up to 6 Å on each side of the interface, and the same atoms of each slab alone, for up to three pairs of endings. The values are those of the pair with the highest work of separation less the cost of its two cuts, which is the potential's less what the bare slabs gain in DFT. Band edges are those of the unstrained bulk crystals in HSE06, plus any spin–orbit shift from r²SCAN in VASP, lined up by the atoms' potentials in each slab's middle, and followed to the interface along any field there.", "check_against_measurements": {"summary": "The barriers were compared with published measurements on 249 pairs, whatever face was measured and with a pair's two barriers related by its measured gap, and were 0.45 eV off for electrons and 0.53 for holes (root mean square), with the largest misses on wide gaps. Their differences between two substrates under one metal beat predicting none, though for electrons only narrowly without the gaps of over 5 eV, but those between two metals on one substrate didn't: they were 0.44 eV off against 0.38, though 70% of those measured at 0.2 eV or more had the right sign. The works were compared with those of 62 pairs, mostly from liquid drops on ceramics or glass and then raised by 28% (the median by which the solid metals' calculated surface energies exceed their liquids' measured surface tensions), and were 0.76 J/m² too high on average, most of all on nitrides, SiC and diamond, and their differences were worse than predicting none (1.04 against 0.54 J/m²). The dipole is unchecked. Where two metals' barriers were calculated to differ by 0.65 eV or more, the measured difference was typically a third of that, so a ranking of metals is the calculation's, and may not hold in real contacts. The 25 electron barriers that were calculated at 0.6 eV or less, with 1.5 eV or more for holes, were 0.5 eV too low on average. About a fifth of the library was added after this comparison: most of its magnets, ordered alloys and semimetals, every crystal of over 24 atoms, and those with Pr, Nd or a noble gas. Eleven electron barriers with those metals, seven of them Cr's, were then 0.77 eV off, or 0.43 without Cr on BN, which was 2.2 eV too low. Three more were stopped unfinished.", "properties": {"electron barrier": {"bar": "missed, with an error in a change of substrate of 0.63 eV, against a bar of 0.40 and 1.31 for predicting no change", "least_change_taken_as_resolved": "0.65 eV"}, "hole barrier": {"bar": "missed, with an error in a change of substrate of 0.80 eV, against a bar of 0.40 and 1.71 for predicting no change", "least_change_taken_as_resolved": "0.8 eV"}}, "failed": {"a barrier's change between two metals on one substrate": "an error of 0.44 eV, against a bar of 0.40 and 0.38 for predicting no change", "work of separation": "an error in a change of 1.04 J/m², against a bar of 0.45 and 0.54 for predicting no change"}}, "known_limit": "Against measurements of liquid metals on crystals with a gap, this method's works of separation did worse than predicting no change. They are those of ideal, clean faces, and can be many times the measured ones, above all on diamond, SiC and nitrides. Our DFT code often warns that a k-mesh, which is shifted off Γ, lacks the crystal's symmetry. For 107 bulk crystals with that warning, the HSE06 gaps were within 0.1 eV of VASP's. Its effect on the slabs is untested.", "warnings": ["Nothing tests how far the two crystals would react in time, or whether this interface could be grown. Other faces, endings or oxygen contents can give very different values."], "substrate": {"formula": "MgTi2O5", "space_group": "Cmcm", "lattice_lengths_A": [3.732, 9.705, 9.969], "face": "(001)", "cells_in_the_ending": 1, "outer_planes_before_relaxing": "O, TiO at 0.5 Å, TiO at 1.8 Å, O at 2.3 Å", "on_the_relaxed_bare_face": "each element's outermost atom lies at a depth of 0.0 Å for O, 0.7 Å for Ti and 3.6 Å for Mg", "hse06_gap_eV": 4.45, "r2scan_rvv10_gap_without_spin_orbit_coupling_eV": 3.23, "spin_orbit_coupling_included": false, "bare_ionisation_energy_eV": 8.08, "bare_electron_affinity_eV": 3.63}, "film": {"formula": "PdCoO2", "space_group": "R-3m", "lattice_lengths_A": [2.817, 2.817, 17.74], "face": "(0001)", "cells_in_the_ending": 1, "outer_planes_before_relaxing": "Pd, O at 2.0 Å, Co at 3.0 Å", "on_the_relaxed_bare_face": "each element's outermost atom lies at a depth of 0.0 Å for Pd, 2.0 Å for O and 3.0 Å for Co", "note": "The lattice lengths are the unstrained crystal's, and the bare levels the strained film's.", "bare_work_function_eV": 4.53}, "fit": "8 cells of PdCoO₂(0001) on 3 of MgTi₂O₅(001), with [14-50] along [310], in 54.3 Å² and 160 atoms; the film is strained by −0.5% and −0.7% in the plane and +0.5% along its normal", "values": {"electron_barrier_eV": 0.98, "hole_barrier_eV": 3.47, "work_of_separation_J_per_m2": 2.28, "shortest_distance_across_A": 1.98, "interface_dipole_eV": -0.08}, "standard_errors": {}, "definitions": {"electron_barrier_eV": "The substrate's conduction edge less the Fermi level.", "hole_barrier_eV": "The Fermi level less the substrate's valence edge.", "work_of_separation_J_per_m2": "The energy to part the interface into two relaxed slabs, with the film still strained.", "shortest_distance_across_A": "The shortest distance between an atom of the substrate and one of the film.", "interface_dipole_eV": "How far joining raises the film's levels against the substrate's, from where a common vacuum level puts them."}, "search": ["the learned potential PET-MAD, with D3's dispersion, relaxed 64 placings of 4 pairs of endings, and has a work of separation of 2.06 J/m² for this one", "MgTi₂O₅ ends, before relaxing and in one cell of its face, in O, TiO at 0.5 Å, TiO at 1.8 Å, O at 2.3 Å", "PdCoO₂ ends, before relaxing and in one cell of its face, in Pd, O at 2.0 Å, Co at 3.0 Å"], "other_endings": ["in the same DFT with MgTi₂O₅ ending in MgO, O at 1.4 Å, TiO at 1.8 Å, which ranks 0.77 J/m² behind: electron barrier 1.02 eV, hole barrier 3.43 eV, dipole +1.72 eV and work of separation 1.52 J/m², with a bare ionisation energy of 6.24 eV for MgTi₂O₅ and Pd–O nearest across (its joined cell's furthest atom, of Pd, moved 0.23 Å)", "in the same DFT with MgTi₂O₅ ending in MgO, O at 1.4 Å, TiO at 1.8 Å and PdCoO₂ ending in O, Co at 1.0 Å, O at 1.9 Å, which ranks 1.41 J/m² behind: electron barrier 3.70 eV, hole barrier 0.75 eV, dipole +2.38 eV and work of separation 0.91 J/m², with a bare ionisation energy of 6.24 eV for MgTi₂O₅, a bare work function of 7.87 eV for PdCoO₂ and O–Mg nearest across (its joined cell's furthest atom, of O, moved 0.21 Å)"], "bonding": "shortest distance across 1.98 Å (Pd–O, the film's atom first); contacts within 1.17 times their covalent radii and 0.7 Å of both atoms' shortest: Pd–O 9.2 per nm² at 1.98–2.13 Å, Pd–Ti 3.7 per nm² at 2.35 Å", "structure": {"cell_A": [[5.597, 4.853, 0.0], [-5.597, 4.853, 0.0], [0.0, 0.0, 43.2]], "symbols": "Mg O O Ti O O Ti O Mg O O Ti O O Ti O Mg O O Ti O O Ti O Mg O O Ti O O Ti O Mg O O Ti O O Ti O Mg O O Ti O O Ti O Mg O O Ti O O Ti O Mg O O Ti O O Ti O Mg O O Ti O O Ti O Mg O O Ti O O Ti O Mg O O Ti O O Ti O Mg O O Ti O O Ti O O Co O Pd O Co O Pd O Co O Pd O Co O Pd O Co O Pd O Co O Pd O Co O Pd O Co O Pd O Co O Pd O Co O Pd O Co O Pd O Co O Pd O Co O Pd O Co O Pd O Co O Pd O Co O Pd", "substrate_atoms": 96, "positions_from_the_learned_potential_A": [[1.87, 6.88, 6.64], [0.0, 7.48, 6.52], [1.86, 5.29, 7.74], [-0.0, 8.39, 8.21], [1.86, 7.93, 8.37], [-0.0, 6.63, 9.55], [1.87, 6.12, 9.61], [0.0, 9.25, 10.06], [0.0, 7.8, 11.42], [1.87, 6.97, 11.42], [0.0, 9.25, 12.78], [1.87, 6.15, 13.24], [-0.0, 6.66, 13.29], [1.87, 7.9, 14.53], [-0.0, 8.41, 14.58], [1.87, 5.31, 15.04], [1.87, 6.76, 16.4], [-0.0, 7.59, 16.4], [1.87, 5.31, 17.76], [-0.0, 8.41, 18.23], [1.87, 7.9, 18.27], [-0.0, 6.66, 19.52], [1.87, 6.15, 19.56], [0.0, 9.25, 20.03], [0.0, 7.79, 21.36], [1.86, 6.96, 21.42], [0.0, 9.27, 22.74], [1.86, 6.09, 23.24], [0.0, 6.65, 23.3], [1.78, 7.89, 24.73], [0.0, 8.45, 24.4], [2.02, 5.28, 25.01], [-1.87, 6.88, 6.64], [1.87, 2.63, 6.52], [-1.87, 5.29, 7.74], [1.86, 3.54, 8.21], [-1.87, 7.93, 8.37], [1.87, 1.78, 9.55], [-1.86, 6.12, 9.61], [1.87, 4.4, 10.06], [1.87, 2.95, 11.42], [-1.87, 6.97, 11.42], [1.87, 4.4, 12.78], [-1.87, 6.15, 13.24], [1.87, 1.81, 13.29], [-1.87, 7.9, 14.53], [1.87, 3.56, 14.58], [-1.87, 5.31, 15.04], [-1.87, 6.76, 16.4], [1.87, 2.74, 16.4], [-1.87, 5.31, 17.76], [1.87, 3.56, 18.23], [-1.87, 7.9, 18.27], [1.87, 1.81, 19.52], [-1.87, 6.15, 19.56], [1.87, 4.4, 20.03], [1.89, 2.95, 21.37], [-1.86, 6.96, 21.42], [1.87, 4.4, 22.75], [-1.85, 6.1, 23.25], [1.91, 1.85, 23.29], [-1.78, 7.89, 24.73], [1.89, 3.47, 24.56], [-2.01, 5.28, 25.01], [-0.0, 2.02, 6.64], [-1.86, 2.63, 6.52], [-0.0, 0.44, 7.74], [-1.87, 3.54, 8.21], [-0.0, 3.07, 8.37], [-1.87, 1.78, 9.55], [0.0, 1.26, 9.61], [-1.87, 4.4, 10.06], [-1.87, 2.95, 11.42], [0.0, 2.12, 11.42], [-1.87, 4.4, 12.78], [0.0, 1.29, 13.24], [-1.87, 1.81, 13.29], [-0.0, 3.04, 14.53], [-1.87, 3.56, 14.58], [-0.0, 0.46, 15.04], [-0.0, 1.91, 16.4], [-1.87, 2.74, 16.4], [-0.0, 0.46, 17.76], [-1.87, 3.56, 18.23], [-0.0, 3.04, 18.27], [-1.87, 1.81, 19.52], [0.0, 1.29, 19.56], [-1.87, 4.4, 20.03], [-1.88, 2.95, 21.37], [0.0, 2.13, 21.42], [-1.87, 4.4, 22.75], [0.0, 1.42, 23.25], [-1.91, 1.85, 23.29], [0.0, 3.11, 24.33], [-1.89, 3.47, 24.56], [0.0, 0.51, 24.96], [-4.2, 4.61, 36.68], [-2.8, 5.42, 35.81], [-1.4, 6.23, 34.82], [-1.4, 6.23, 32.85], [-1.39, 6.24, 30.85], [-4.21, 4.61, 29.88], [-2.82, 5.43, 28.93], [-2.67, 5.4, 26.94], [-2.8, 7.03, 36.68], [-1.4, 7.84, 35.81], [-0.0, 8.65, 34.82], [-0.0, 8.66, 32.85], [-0.0, 8.65, 30.84], [-2.81, 7.04, 29.89], [-1.41, 7.85, 28.89], [-1.47, 7.85, 26.86], [4.2, 4.61, 36.68], [-0.0, 0.56, 35.81], [1.4, 1.37, 34.82], [1.39, 1.38, 32.85], [1.41, 1.36, 30.86], [4.19, 4.61, 29.88], [-0.01, 0.59, 28.93], [-0.0, 0.55, 26.95], [-0.0, 2.18, 36.68], [1.4, 2.99, 35.81], [2.8, 3.8, 34.82], [2.79, 3.8, 32.85], [2.8, 3.81, 30.86], [-0.01, 2.19, 29.93], [1.38, 2.99, 29.0], [1.36, 2.91, 26.85], [1.4, 4.61, 36.68], [2.8, 5.42, 35.81], [-1.4, 1.37, 34.82], [-1.4, 1.38, 32.85], [-1.42, 1.36, 30.86], [1.39, 4.62, 29.9], [2.81, 5.43, 28.93], [2.67, 5.4, 26.93], [2.8, 7.03, 36.68], [-1.4, 2.99, 35.81], [-0.0, 3.8, 34.82], [-0.0, 3.8, 32.85], [-0.0, 3.82, 30.87], [2.8, 7.04, 29.89], [-1.39, 2.99, 29.0], [-1.36, 2.91, 26.85], [-1.4, 4.61, 36.68], [-0.0, 5.42, 35.81], [1.4, 6.23, 34.82], [1.39, 6.23, 32.85], [1.38, 6.24, 30.85], [-1.41, 4.62, 29.9], [-0.0, 5.41, 28.94], [-0.0, 5.4, 26.89], [-0.0, 7.03, 36.68], [1.4, 7.84, 35.81], [-2.8, 3.8, 34.82], [-2.8, 3.8, 32.85], [-2.81, 3.81, 30.86], [-0.01, 7.04, 29.86], [1.4, 7.85, 28.89], [1.47, 7.85, 26.86]], "relaxed_positions_A": [[1.87, 6.88, 6.64], [0.0, 7.48, 6.52], [1.86, 5.29, 7.74], [-0.0, 8.39, 8.21], [1.86, 7.93, 8.37], [-0.0, 6.63, 9.55], [1.87, 6.12, 9.61], [0.0, 9.25, 10.06], [0.0, 7.8, 11.42], [1.87, 6.97, 11.42], [0.0, 9.25, 12.78], [1.87, 6.15, 13.24], [0.0, 6.66, 13.29], [1.87, 7.9, 14.53], [0.0, 8.41, 14.58], [1.87, 5.31, 15.04], [1.87, 6.76, 16.4], [0.0, 7.59, 16.4], [1.87, 5.31, 17.76], [0.0, 8.41, 18.23], [1.87, 7.9, 18.27], [0.0, 6.66, 19.52], [1.87, 6.15, 19.56], [0.0, 9.25, 20.03], [-0.0, 7.78, 21.37], [1.86, 6.95, 21.4], [-0.0, 9.26, 22.73], [1.86, 6.09, 23.24], [-0.0, 6.65, 23.29], [1.78, 7.88, 24.74], [-0.0, 8.45, 24.41], [2.02, 5.27, 25.01], [-1.87, 6.88, 6.64], [1.87, 2.63, 6.52], [-1.87, 5.29, 7.74], [1.86, 3.54, 8.21], [-1.87, 7.93, 8.37], [1.87, 1.78, 9.55], [-1.86, 6.12, 9.61], [1.87, 4.4, 10.06], [1.87, 2.95, 11.42], [-1.87, 6.97, 11.42], [1.87, 4.4, 12.78], [-1.87, 6.15, 13.24], [1.87, 1.81, 13.29], [-1.87, 7.9, 14.53], [1.87, 3.56, 14.58], [-1.87, 5.31, 15.04], [-1.87, 6.76, 16.4], [1.87, 2.74, 16.4], [-1.87, 5.31, 17.76], [1.87, 3.56, 18.23], [-1.87, 7.9, 18.27], [1.87, 1.81, 19.52], [-1.87, 6.15, 19.56], [1.87, 4.4, 20.03], [1.89, 2.94, 21.38], [-1.86, 6.95, 21.4], [1.91, 4.41, 22.73], [-1.86, 6.09, 23.24], [1.91, 1.84, 23.27], [-1.78, 7.88, 24.74], [1.87, 3.45, 24.57], [-2.02, 5.27, 25.01], [-0.0, 2.02, 6.64], [-1.86, 2.63, 6.52], [-0.0, 0.44, 7.74], [-1.87, 3.54, 8.21], [-0.0, 3.07, 8.37], [-1.87, 1.78, 9.55], [0.0, 1.26, 9.61], [-1.87, 4.4, 10.06], [-1.87, 2.95, 11.42], [0.0, 2.12, 11.42], [-1.87, 4.4, 12.78], [0.0, 1.29, 13.24], [-1.87, 1.81, 13.29], [0.0, 3.04, 14.53], [-1.87, 3.56, 14.58], [0.0, 0.46, 15.04], [0.0, 1.91, 16.4], [-1.87, 2.74, 16.4], [0.0, 0.46, 17.76], [-1.87, 3.56, 18.23], [0.0, 3.04, 18.27], [-1.87, 1.81, 19.52], [0.0, 1.29, 19.56], [-1.87, 4.4, 20.03], [-1.89, 2.94, 21.38], [-0.0, 2.12, 21.39], [-1.91, 4.41, 22.73], [-0.0, 1.4, 23.23], [-1.91, 1.84, 23.27], [-0.0, 3.13, 24.25], [-1.87, 3.45, 24.57], [-0.0, 0.52, 24.94], [-4.2, 4.6, 36.68], [-2.8, 5.41, 35.81], [-1.4, 6.22, 34.82], [-1.4, 6.22, 32.85], [-1.39, 6.23, 30.85], [-4.2, 4.61, 29.88], [-2.81, 5.42, 28.91], [-2.66, 5.39, 26.93], [-2.8, 7.03, 36.68], [-1.4, 7.83, 35.81], [0.0, 8.64, 34.82], [-0.0, 8.65, 32.85], [-0.0, 8.64, 30.84], [-2.81, 7.04, 29.89], [-1.41, 7.85, 28.87], [-1.48, 7.85, 26.85], [4.2, 4.6, 36.68], [0.0, 0.56, 35.81], [1.4, 1.37, 34.82], [1.4, 1.37, 32.85], [1.41, 1.36, 30.86], [4.2, 4.61, 29.88], [-0.0, 0.58, 28.92], [-0.0, 0.54, 26.92], [0.0, 2.17, 36.68], [1.4, 2.98, 35.81], [2.8, 3.79, 34.82], [2.8, 3.79, 32.85], [2.81, 3.8, 30.86], [-0.0, 2.18, 29.93], [1.38, 2.99, 28.98], [1.38, 2.92, 26.8], [1.4, 4.6, 36.68], [2.8, 5.41, 35.81], [-1.4, 1.37, 34.82], [-1.4, 1.37, 32.85], [-1.42, 1.36, 30.86], [1.4, 4.6, 29.9], [2.81, 5.42, 28.91], [2.66, 5.39, 26.93], [2.8, 7.03, 36.68], [-1.4, 2.98, 35.81], [0.0, 3.79, 34.82], [-0.0, 3.79, 32.85], [-0.0, 3.8, 30.87], [2.8, 7.04, 29.89], [-1.39, 2.99, 28.98], [-1.38, 2.92, 26.8], [-1.4, 4.6, 36.68], [0.0, 5.41, 35.81], [1.4, 6.22, 34.82], [1.4, 6.22, 32.85], [1.39, 6.23, 30.85], [-1.4, 4.6, 29.9], [-0.0, 5.4, 28.93], [-0.0, 5.4, 26.88], [0.0, 7.03, 36.68], [1.4, 7.83, 35.81], [-2.8, 3.79, 34.82], [-2.8, 3.79, 32.85], [-2.81, 3.8, 30.86], [-0.0, 7.03, 29.86], [1.4, 7.85, 28.87], [1.47, 7.85, 26.85]], "largest_force_eV_per_A": 0.059}, "run_times": ["structure search with the learned potential PET-MAD and D3 (160 atoms): 347 s on 16 vCPUs (AMD EPYC).", "r²SCAN+rVV10 potentials and edges of a bulk crystal in our DFT code (16 atoms): 15 s on 16 vCPUs (Intel Xeon).", "HSE06 band edges of a bulk crystal in our DFT code (16 atoms): 21 s on 16 vCPUs (Intel Xeon).", "r²SCAN+rVV10 relaxation of a slab in our DFT code, 7 runs (64 to 160 atoms): 80 to 522 s each on 16 vCPUs (Intel Xeon).", "r²SCAN+rVV10 single point of a slab in our DFT code, 7 runs (64 to 160 atoms): 40 to 555 s each on 16 vCPUs (AMD EPYC, Intel Xeon)."]}